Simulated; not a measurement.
{"reaction": "HfCl4 + HI → HfCl3I + HCl", "what": "Protolysis in the gas: the I of HI takes the place of Cl on Hf, and that leaves with its H.", "about": "One reaction of two uncharged molecules in the gas. The first is a precursor for atomic layer or chemical vapour deposition, a fragment of one or the product of its earlier exchanges, and the other a co-reactant, etchant, by-product or radical that it may meet. Such reactions run where doses overlap, and are only analogues of those on a surface. The reaction was listed by rule, so the same pair may react faster in another way, and its molecules may never have been made. Each is taken as a monomer, though some, such as BH3 and many of Al's, dimerise. Formulas show which atoms are joined, and no multiple bonds.", "method": {"program": "PySCF 2.15.1, in Gaussian basis sets with density fitting. Elements beyond Kr have scalar-relativistic core potentials, and lighter ones no relativity.", "search": "The learned potential OrbMol-v2 searched each molecule's shapes, conformers and spins. It sought the path from random guesses with the bonds half made, and by drawing the free molecules together, and followed each saddle down on both sides. Isomers of one complex are taken to interconvert freely.", "structures": "The lowest few forms of each molecule and the lowest path's saddles were relaxed in ωB97X-D3(BJ), in def2-TZVP with def2-SVP on C and H. So were that path's intermediates, and the reactants' complex and the deepest one where the potential binds them by over 34 kJ/mol, in one whole spin. That functional also gave the harmonic vibrations (by finite differences), the dipoles, the Mayer bond orders and the Hirshfeld charges, whose free atoms are spherical, spin-restricted Hartree–Fock ones.", "energies": "Single points on those structures in def2-TZVPD, with no counterpoise correction. ωB97M-V is the main method, and each molecule has the spin that is lowest in it. Open shells are unrestricted, and so is a singlet saddle, pair's complex or molecule with a partly filled d shell, where ωB97X-D3(BJ) finds that lower. Those states were tested for stability only in that functional, from which the others start. The d⁰ molecules of Cr, Ru and Os were tested too, unless a doubt says otherwise, but are taken as open shells only where all four functionals prefer that by 8 kJ/mol or more, since exact exchange favours it. Other singlet molecules are restricted and untested. r²SCAN has no exact exchange, and usually puts barriers too low. Spin–orbit coupling is left out, but for the levels of free O, OH and halogen atoms, which are from separate first-order PBE0 runs in our DFT code.", "CCSD(T)": "On restricted Hartree–Fock orbitals with a frozen core, in def2-TZVPP, plus MP2's change on going to def2-QZVPP. It isn't extrapolated to a complete basis. Transition metals' outer s and p shells, and the d shells of Ga to Br and In to I, are correlated in these valence bases with no counterpoise correction, which overbinds their saddles and complexes (by up to 26 kJ/mol, or 39%, in a few tests in MP2).", "thermal_terms": "Ideal gases at 1 bar, of rigid rotors with unscaled harmonic vibrations, each in one conformer. The entropy of modes under about 100 cm⁻¹ is damped by Grimme's formula. All the methods share these terms.", "rates": "Transition-state theory from the free reactants over each saddle, with Eckart's tunnelling. That is in series with their meeting, as hard spheres 5 Å across, and with the products' parting, by detailed balance with such a meeting (or for a single product, with its falling apart at kT/h). They're forward rates, in the limit of high pressure, with any complex in a steady state. An error of 10 kJ/mol changes one eightfold at 300 °C. The shared entropies' error can be tenfold too, and isn't in the spread."}, "known_errors": ["Against measurements on small molecules, ωB97M-V missed three of our five marks. Its reaction enthalpies are off by 7 kJ/mol on average (8%) in 27 cases with no transition metal, which passed, and by 20 (24%) in 14 with one, which missed. Its 16 rates of abstraction are off threefold on average, which passed. Its 12 other rates are off twentyfold, and their changes between like cases by 106%, which missed. The worst are its only two of transition metals: Ti(NMe2)4 with NH3 is ten million times too slow, for no known reason, and Fe(CO)4 with H2, which changes spin, 20,000 times too fast. Its 20 activation energies are off by 7 kJ/mol (42%), which missed. In that order CCSD(T), which lacks that Ti case, is off by 6%, 16%, elevenfold, eightfold and 21%. Four more cases have no calculated rate. Nearly all the rates are of silanes and germanes, and none is of Mo, W, Ru, Rh or Ir, nor of an exchange between centres, a silylation, an addition to an oxo or a transfer of O.", "In 47 random cases with a rate, most of them small, a separate search from other random starts gave one over ten times higher in 1 (2%), by 300,000 times, and over ten times lower in 2.", "DFT refines only the potential's lowest saddle for a stage, unless that fails. "], "molecules": {"HfCl4": {"spin": "singlet", "reacting_bonds": ["Hf–Cl 2.31 Å, order 1.17"], "charges_e": ["Hf +0.66"], "dipole_D": 0.0, "symmetry_number": 12}, "HI": {"spin": "singlet", "reacting_bonds": ["H–I 1.61 Å, order 0.99"], "dipole_D": 0.51, "symmetry_number": 1}, "HfCl3I": {"spin": "singlet", "reacting_bonds": ["Hf–I 2.65 Å, order 1.21"], "charges_e": ["Hf +0.59"], "dipole_D": 0.43, "symmetry_number": 3}, "HCl": {"spin": "singlet", "reacting_bonds": ["H–Cl 1.28 Å, order 0.99"], "dipole_D": 1.26, "symmetry_number": 1}}, "reaction_enthalpy_at_298_K_kJ_mol": {"ωB97M-V": 18.6, "PW6B95-D3(BJ)": 14.3, "PBE0-D3(BJ)": 13.1, "r²SCAN-D4": 17.8, "CCSD(T)": 12.6, "range": "6.0 kJ/mol, 39% of their mean size", "signs": "agree"}, "of_which_zero_point_kJ_mol": 2.2, "reaction_entropy_at_298_K_J_mol_K": 7.2, "ωB97M-V_reaction_free_energy_at_1_bar_kJ_mol": {"100 °C": 16.1, "200 °C": 15.7, "300 °C": 15.4, "400 °C": 15.1}, "paths": [{"whole_spin": "singlet", "tries": 192, "path": "The lowest found. A lower one may exist.", "stages": [{"saddle_between": "the reactants' complex and the products' complex, by descents in DFT", "imaginary_mode_cm-1": "422i", "enthalpy_over_the_free_reactants_at_298_K_kJ_mol": {"ωB97M-V": 40.9, "PW6B95-D3(BJ)": 31.5, "PBE0-D3(BJ)": 21.5, "r²SCAN-D4": 21.5, "CCSD(T)": 34.9, "range": "19.4 kJ/mol, 65% of their mean size", "signs": "agree"}, "of_which_zero_point_kJ_mol": -2.6, "entropy_at_298_K_J_mol_K": -133.4, "parting": ["Hf–Cl 2.54 Å, order 0.65", "H–I 1.86 Å, order 0.51"], "forming": ["Hf–I 2.92 Å, order 0.59", "H–Cl 1.58 Å, order 0.41"], "charge_on_the_first_reactants_atoms_e": -0.05, "structure_Å": "Hf 0.00 0.00 0.00; Cl -1.06 1.11 2.02; Cl -2.13 0.07 -0.94; Cl 0.43 -2.27 -0.17; Cl 1.18 1.20 -1.59; I 2.16 0.30 1.94; H 0.46 0.91 2.39"}]}], "rates": {"°C": [100, 200, 300, 400], "log10_rate_constant_cm3_per_molecule_and_s": {"ωB97M-V": [-19.1, -17.7, -16.8, -16.1], "PW6B95-D3(BJ)": [-17.8, -16.7, -15.9, -15.4], "PBE0-D3(BJ)": [-16.4, -15.6, -15.0, -14.6], "r²SCAN-D4": [-16.4, -15.6, -15.0, -14.6], "CCSD(T)": [-18.2, -17.1, -16.2, -15.7], "range": [2.7, 2.1, 1.8, 1.5]}, "ωB97M-V_log10_chance_per_collision": [-9.4, -8.1, -7.3, -6.6], "ωB97M-V_limited_at_300_°C_by": "a saddle", "ωB97M-V_tunnelling_factor_at_the_highest_saddle": [1.1, 1.1, 1.1, 1.0]}, "run_times": ["search over shapes, conformers and spins, with the learned potential OrbMol-v2, 4 runs (2 to 5 atoms): 7 to 17 s each on 4 vCPUs (AMD EPYC, Intel Xeon).", "ωB97X-D3(BJ) relaxations and vibrations, and single points in four functionals, in PySCF, 2 runs (5 atoms): 181 to 230 s each on 8 vCPUs (AMD EPYC).", "ωB97X-D3(BJ) relaxations and vibrations, and single points in four functionals, in PySCF, 2 runs (2 atoms): 8 to 11 s each on 4 vCPUs (AMD EPYC).", "search for a reaction's path, with the learned potential OrbMol-v2, 2 runs (7 atoms): 143 to 255 s each on 16 vCPUs (AMD EPYC).", "ωB97X-D3(BJ) saddle search and vibrations, and single points in four functionals, in PySCF (7 atoms): 1,866 s on 8 vCPUs (AMD EPYC).", "CCSD(T) in a triple-zeta basis, and MP2 in that and a quadruple-zeta one, in PySCF (7 atoms): 1,893 s on 16 vCPUs (Intel Xeon).", "CCSD(T) in a triple-zeta basis, and MP2 in that and a quadruple-zeta one, in PySCF, 2 runs (5 atoms): 256 to 703 s each on 8 vCPUs (AMD EPYC).", "CCSD(T) in a triple-zeta basis, and MP2 in that and a quadruple-zeta one, in PySCF, 2 runs (2 atoms): 4 to 5 s each on 4 vCPUs (AMD EPYC)."]}